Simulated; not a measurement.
{"series": "Local modes of Te_As–H_i(0) across hosts", "what_changes": "the host", "about": "These values are gathered from the members' own records, and the series may have further members that aren't given here. A pair of members is compared in the methods that have both. The methods disagree on it if two put it in opposite orders, each by more than any stated margin, and it's otherwise too close to tell if one is within that margin. Signs are counted likewise. A percentage is null where the mean size is within the margin. Agreement between methods doesn't show that they're right.", "quantities": [{"quantity": "the harmonic wavenumber of the highest local vibrational mode of the defect's light atoms and their neighbours, in cm⁻¹", "methods_and_checks": ["Plane-wave PAW DFT in VASP, by finite displacements, in cells of 64 to 224 sites. Each method relaxes the defect itself, on one fixed lattice. A mode counts as local only outside the host's phonon bands, so a defect with none may still vibrate faster than one whose mode lies in a gap between them. Another method's value is for the mode that is highest in r²SCAN, though it may not be that method's own highest. It's r²SCAN's value times their ratio, which may be from a smaller cell or fewer k-points. A small v is a vacancy. For modes of H, r²SCAN passed a check against 43 measured lines, mostly stretches, in Si, Ge, III–V and II–VI compounds and oxides. Taking the anharmonic fundamental where one is given, it was 3.3% off on average and 12% at worst, and its changes between defects in one host were 15% off, with the right sign in all 61 that were over 3%. Ten of those stretches have only a harmonic value, which was 5% too high on average. With the same anharmonic shifts, HSE06 was about 4% off (mostly too high), PBEsol 6% (mostly too low) and RPBE 3%."], "members": [{"member": "zinc-blende AlAs", "note": "In r²SCAN it lies 285% above the host's phonon bands. The light atom with the largest share is H (98%), which is nearest to Al at 1.67 Å.", "r²SCAN": 1555.0, "HSE06": 1543.0, "PBEsol": 1439.0, "RPBE": 1481.0}, {"member": "zinc-blende GaAs", "note": "In r²SCAN it lies 497% above the host's phonon bands. The light atom with the largest share is H (99%), which is nearest to Ga at 1.61 Å.", "r²SCAN": 1704.0, "HSE06": 1670.0, "PBEsol": 1585.0, "RPBE": 1610.0}], "agreement": {"margin": 10.0, "all methods": {"on_each_member's_sign": {"agree": 2, "disagree": 0}, "on_each_pair's_order": {"agree": 1, "disagree": 0}}, "HSE06 against r²SCAN": {"on_each_member's_sign": {"agree": 2, "disagree": 0}, "on_each_pair's_order": {"agree": 1, "disagree": 0}, "mean_difference": -23.0, "mean_absolute_difference_as_percent_of_the_mean_size": 1.4, "mean_absolute_difference_in_changes_between_members_as_percent_of_their_mean_size": 14.8}, "PBEsol against r²SCAN": {"on_each_member's_sign": {"agree": 2, "disagree": 0}, "on_each_pair's_order": {"agree": 1, "disagree": 0}, "mean_difference": -118.0, "mean_absolute_difference_as_percent_of_the_mean_size": 7.2, "mean_absolute_difference_in_changes_between_members_as_percent_of_their_mean_size": 2.0}, "RPBE against r²SCAN": {"on_each_member's_sign": {"agree": 2, "disagree": 0}, "on_each_pair's_order": {"agree": 1, "disagree": 0}, "mean_difference": -84.0, "mean_absolute_difference_as_percent_of_the_mean_size": 5.2, "mean_absolute_difference_in_changes_between_members_as_percent_of_their_mean_size": 13.4}}}]}